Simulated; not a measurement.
{"material": "I4/mcm SrS₂(001) on Fm-3m Na₂Te(111)", "family": "junctions of semiconductors and insulators", "design": {"substrate": "Na2Te", "film": "SrS2", "fit": 1}, "method": "One abrupt interface between two stoichiometric slabs in vacuum, at 0 K, with the film strained to the substrate. Indices are on the axes of each space group's standard setting. Each crystal was relaxed beforehand in r²SCAN+rVV10 in VASP. The learned potential PET-MAD ranked its faces and endings, and with D3 chose the arrangement, and but for magnetic metals and some other magnets set the film's thinning and inner displacements and each slab's far face, which DFT holds as they are. r²SCAN+rVV10 in our DFT code (PAW, 480 eV, dipole correction) relaxed up to 6 Å on each side of the interface, and the same atoms of each slab alone, for up to three pairs of endings. The values are those of the pair with the highest work of separation less the cost of its two cuts, which is the potential's less what the bare slabs gain in DFT. Band edges are those of the unstrained bulk crystals in HSE06, plus any spin–orbit shift from r²SCAN in VASP, lined up by the atoms' potentials in each slab's middle, and followed to the interface along any field there.", "check_against_measurements": {"summary": "The valence offsets were compared with published measurements on 103 pairs, whatever face was measured, and the conduction offsets on 40, many of them derived from measured gaps. They were 0.91 and 0.93 eV off (root mean square). Half of the valence offsets were within 0.38 eV, but 19 missed by over 1 eV, and the worst by 3.9 eV. Sorted afterwards, those with a face that is said to be made neutral by a partly filled plane, or with a warning of a field, did no better than predicting no change, and those with a gap of over 6 eV were about 1.2 eV off. The work and the dipole are unchecked. About a fifth of the library was added after this comparison: most of its magnets, ordered alloys and semimetals, every crystal of over 24 atoms, and those with Pr, Nd or a noble gas.", "properties": {"valence offset": {"bar": "missed, with a mean error in a change of 0.92 eV, against a bar of 0.35 and 1.76 for predicting no change", "least_change_taken_as_resolved": "0.95 eV"}, "conduction offset": {"bar": "missed, with a mean error in a change of 0.70 eV, against a bar of 0.35 and 1.42 for predicting no change", "least_change_taken_as_resolved": "0.95 eV"}}}, "known_limit": "Our DFT code often warns that a k-mesh, which is shifted off Γ, lacks the crystal's symmetry. For 107 bulk crystals with that warning, the HSE06 gaps were within 0.1 eV of VASP's. Its effect on the slabs is untested.", "warnings": ["Nothing tests how far the two crystals would react in time, or whether this interface could be grown. Other faces, endings or oxygen contents can give very different values."], "caution": "Some of these results are doubtful; see the notes after them.", "substrate": {"formula": "Na2Te", "space_group": "Fm-3m", "lattice_lengths_A": [7.223, 7.223, 7.223], "face": "(111)", "cells_in_the_ending": 1, "outer_planes_before_relaxing": "Na, Te at 1.0 Å, Na at 2.1 Å", "on_the_relaxed_bare_face": "each element's outermost atom lies at a depth of 0.0 Å for Na and 0.8 Å for Te", "hse06_gap_eV": 2.72, "r2scan_rvv10_gap_without_spin_orbit_coupling_eV": 2.66, "spin_orbit_coupling_included": true, "bare_ionisation_energy_eV": 4.41, "bare_electron_affinity_eV": 1.69}, "film": {"formula": "SrS2", "space_group": "I4/mcm", "lattice_lengths_A": [6.103, 6.103, 7.635], "face": "(001)", "cells_in_the_ending": 1, "outer_planes_before_relaxing": "S₂, Sr₂ at 1.9 Å (the cut goes through a plane of S₄, and leaves it partly filled, with S₂)", "on_the_relaxed_bare_face": "each element's outermost atom lies at a depth of 0.0 Å for S and 1.6 Å for Sr", "note": "The lattice lengths are the unstrained crystal's, and the bare levels the strained film's.", "hse06_gap_eV": 2.38, "r2scan_rvv10_gap_without_spin_orbit_coupling_eV": 1.68, "spin_orbit_coupling_included": true, "bare_ionisation_energy_eV": 6.41, "bare_electron_affinity_eV": 4.03}, "fit": "3 cells of SrS₂(001) on 5 of Na₂Te(111), with [1-10] along [1-21], in 113.0 Å² and 165 atoms; the film is strained by +2.5% and −1.4% in the plane and −0.2% along its normal", "values": {"valence_offset_eV": -1.57, "conduction_offset_eV": -1.92, "work_of_separation_J_per_m2": 0.24, "shortest_distance_across_A": 2.85, "interface_dipole_eV": 0.43, "alignment": "staggered (type II), with the lower conduction edge in SrS₂ and the higher valence edge in Na₂Te"}, "standard_errors": {}, "definitions": {"valence_offset_eV": "The film's valence edge less the substrate's.", "conduction_offset_eV": "The film's conduction edge less the substrate's.", "work_of_separation_J_per_m2": "The energy to part the interface into two relaxed slabs, with the film still strained.", "shortest_distance_across_A": "The shortest distance between an atom of the substrate and one of the film.", "interface_dipole_eV": "How far joining raises the film's levels against the substrate's, from where a common vacuum level puts them."}, "search": ["the learned potential PET-MAD, with D3's dispersion, relaxed 32 placings, and has a work of separation of 0.30 J/m² for this one", "Na₂Te ends, before relaxing and in one cell of its face, in Na, Te at 1.0 Å, Na at 2.1 Å", "SrS₂ ends, before relaxing and in one cell of its face, in S₂, Sr₂ at 1.9 Å (the cut goes through a plane of S₄, and leaves it partly filled, with S₂)"], "other_endings": [], "bonding": "shortest distance across 2.85 Å (S–Na, the film's atom first); contacts within 1.17 times their covalent radii and 0.7 Å of both atoms' shortest: S–Na 4.4 per nm² at 2.85–3.09 Å", "structure": {"cell_A": [[0.0, 8.847, 0.0], [-12.769, -4.423, 0.0], [0.0, 0.0, 53.76]], "symbols": "Na Te Na Na Te Na Na Te Na Na Te Na Na Te Na Na Te Na Na Te Na Na Te Na Na Te Na Na Te Na Na Te Na Na Te Na Na Te Na Na Te Na Na Te Na Na Te Na Na Te Na Na Te Na Na Te Na Na Te Na Na Te Na Na Te Na Na Te Na Na Te Na Na Te Na S S Sr Sr S S S S Sr Sr S S S S Sr Sr S S S S Sr Sr S S S S Sr Sr S S S S Sr Sr S S S S Sr Sr S S S S Sr Sr S S S S Sr Sr S S S S Sr Sr S S S S Sr Sr S S S S Sr Sr S S S S Sr Sr S S S S Sr Sr S S S S Sr Sr S S", "substrate_atoms": 75, "positions_from_the_learned_potential_A": [[-7.66, 1.48, 6.95], [-10.21, 2.95, 7.82], [-10.21, 0.01, 8.92], [-10.22, 2.95, 10.98], [-10.22, 0.0, 12.03], [-7.66, 1.47, 13.07], [-10.22, 0.0, 15.16], [-7.66, 1.47, 16.2], [-10.22, 2.95, 17.24], [-7.66, 1.47, 19.33], [-10.22, 2.95, 20.37], [-10.22, 0.01, 21.4], [-10.22, 2.98, 23.51], [-10.27, 0.06, 24.42], [-7.77, 1.41, 25.7], [-2.55, 1.48, 6.95], [-5.1, 2.95, 7.82], [-5.1, 0.01, 8.92], [-5.11, 2.95, 10.98], [-5.11, 0.0, 12.03], [-2.55, 1.47, 13.07], [-5.11, 0.0, 15.16], [-2.55, 1.47, 16.2], [-5.11, 2.95, 17.24], [-2.55, 1.47, 19.33], [-5.11, 2.95, 20.37], [-5.11, 0.0, 21.53], [-5.11, 2.9, 23.68], [-5.11, -0.06, 24.67], [-2.46, 1.41, 25.7], [-5.11, 5.9, 6.95], [-7.66, -1.47, 7.82], [-7.65, 4.43, 8.92], [-7.67, -1.48, 10.98], [-7.66, 4.42, 12.03], [-5.11, 5.9, 13.07], [-7.66, 4.42, 15.16], [-5.11, 5.9, 16.2], [-7.66, -1.47, 17.24], [-5.11, 5.9, 19.33], [-7.66, -1.47, 20.37], [-7.65, 4.42, 21.5], [-7.68, -1.49, 23.57], [-7.71, 4.4, 24.6], [-5.12, 5.79, 25.65], [-10.21, -2.95, 6.95], [-12.77, -1.47, 7.82], [-12.76, -4.42, 8.92], [-0.0, 2.95, 10.98], [0.0, 0.0, 12.03], [-10.22, -2.95, 13.07], [0.0, 0.0, 15.16], [-10.22, -2.95, 16.2], [-12.77, -1.47, 17.24], [-10.22, -2.95, 19.33], [0.0, 2.95, 20.37], [-12.77, -4.42, 21.41], [-0.01, 2.98, 23.51], [-12.72, -4.37, 24.42], [-10.19, -2.78, 25.63], [-12.77, 1.48, 6.95], [-2.55, 7.37, 7.82], [-2.55, 4.43, 8.92], [-2.56, 7.37, 10.98], [-2.55, 4.42, 12.03], [-0.0, 5.9, 13.07], [-2.55, 4.42, 15.16], [0.0, 5.9, 16.2], [-2.55, 7.37, 17.24], [0.0, 5.9, 19.33], [-2.55, 7.37, 20.37], [-2.56, 4.42, 21.5], [-2.55, 7.36, 23.57], [-2.52, 4.4, 24.6], [-0.04, 6.07, 25.63], [-12.61, 4.0, 46.81], [-10.44, -0.41, 46.8], [-7.28, 6.22, 45.21], [-11.53, -2.63, 45.21], [-12.6, -0.42, 43.36], [-10.45, 4.01, 43.36], [-9.4, -1.47, 43.26], [-0.88, 0.64, 43.27], [-11.53, -2.63, 41.4], [-11.53, 1.79, 41.4], [-12.6, 4.0, 39.49], [-10.46, -0.42, 39.49], [-0.88, 2.95, 39.49], [-9.41, 5.06, 39.5], [-11.53, 1.79, 37.59], [-11.53, -2.63, 37.59], [-12.6, -0.42, 35.68], [-10.46, 4.01, 35.69], [-9.39, -1.47, 35.68], [-0.89, 0.64, 35.69], [-11.53, -2.63, 33.78], [-11.53, 1.79, 33.78], [-12.6, 3.99, 31.89], [-10.46, -0.44, 31.88], [-0.89, 2.94, 31.8], [-9.41, 5.06, 31.78], [-11.46, 1.76, 29.98], [-11.59, -2.67, 29.98], [-9.48, -1.47, 28.3], [-1.0, 0.61, 28.29], [-8.35, -0.42, 46.81], [-6.19, 4.01, 46.8], [-3.02, 1.8, 45.21], [-7.27, 1.79, 45.21], [-8.35, 4.01, 43.36], [-6.2, -0.42, 43.36], [-5.14, 2.95, 43.26], [-9.4, 0.64, 43.27], [-7.27, 1.79, 41.4], [-7.27, 6.22, 41.4], [-8.34, -0.42, 39.49], [-6.2, 4.01, 39.49], [-9.39, 2.95, 39.49], [-5.15, 0.64, 39.5], [-7.27, 6.21, 37.59], [-7.27, 1.79, 37.59], [-8.34, 4.0, 35.68], [-6.2, -0.42, 35.69], [-5.13, 2.95, 35.68], [-9.41, 0.64, 35.69], [-7.27, 1.79, 33.78], [-7.27, 6.22, 33.78], [-8.34, -0.42, 31.89], [-6.2, 4.02, 31.89], [-9.39, 2.95, 31.8], [-5.14, 0.64, 31.82], [-7.31, 6.24, 29.96], [-7.22, 1.82, 30.01], [-5.14, 2.93, 28.22], [-9.28, 0.62, 28.29], [-4.1, 4.0, 46.81], [-1.93, -0.41, 46.8], [-11.53, 1.8, 45.21], [-3.02, 6.22, 45.21], [-4.09, -0.42, 43.36], [-1.94, 4.01, 43.36], [-0.89, 7.37, 43.26], [-5.14, 5.06, 43.27], [-3.02, 6.21, 41.4], [-3.01, 1.79, 41.4], [-4.09, 4.0, 39.49], [-1.94, -0.42, 39.49], [-5.13, -1.47, 39.49], [-0.89, 5.06, 39.5], [-3.02, 1.79, 37.59], [-3.01, 6.22, 37.59], [-4.09, -0.42, 35.68], [-1.94, 4.01, 35.69], [-0.88, 7.37, 35.68], [-5.15, 5.06, 35.69], [-3.02, 6.21, 33.78], [-3.01, 1.79, 33.78], [-4.09, 4.02, 31.9], [-1.94, -0.43, 31.89], [-5.14, -1.47, 31.77], [-0.87, 5.06, 31.78], [-3.06, 1.82, 30.01], [-2.98, 6.23, 29.96], [-0.81, 7.37, 28.29], [-5.14, 5.03, 28.38]], "relaxed_positions_A": [[-7.66, 1.48, 6.95], [-10.21, 2.95, 7.82], [-10.21, 0.01, 8.92], [-10.22, 2.95, 10.98], [-10.22, 0.0, 12.03], [-7.66, 1.47, 13.07], [-10.22, 0.0, 15.16], [-7.66, 1.47, 16.2], [-10.22, 2.95, 17.24], [-7.66, 1.47, 19.33], [-10.22, 2.95, 20.37], [-10.23, 0.01, 21.39], [-10.21, 2.99, 23.47], [-10.28, 0.07, 24.46], [-7.79, 1.42, 25.65], [-2.55, 1.48, 6.95], [-5.1, 2.95, 7.82], [-5.1, 0.01, 8.92], [-5.11, 2.95, 10.98], [-5.11, 0.0, 12.03], [-2.55, 1.47, 13.07], [-5.11, 0.0, 15.16], [-2.55, 1.47, 16.2], [-5.11, 2.95, 17.24], [-2.55, 1.47, 19.33], [-5.11, 2.95, 20.37], [-5.11, -0.0, 21.5], [-5.11, 2.91, 23.65], [-5.11, -0.05, 24.87], [-2.44, 1.41, 25.65], [-5.11, 5.9, 6.95], [-7.66, -1.47, 7.82], [-7.65, 4.43, 8.92], [-7.67, -1.48, 10.98], [-7.66, 4.42, 12.03], [-5.11, 5.9, 13.07], [-7.66, 4.42, 15.16], [-5.11, 5.9, 16.2], [-7.66, -1.47, 17.24], [-5.11, 5.9, 19.33], [-7.66, -1.47, 20.37], [-7.66, 4.42, 21.48], [-7.68, -1.47, 23.55], [-7.72, 4.41, 24.72], [-5.12, 5.78, 25.64], [-10.21, -2.95, 6.95], [-12.77, -1.47, 7.82], [-12.76, -4.42, 8.92], [-0.0, 2.95, 10.98], [0.0, 0.0, 12.03], [-10.22, -2.95, 13.07], [0.0, 0.0, 15.16], [-10.22, -2.95, 16.2], [-12.77, -1.47, 17.24], [-10.22, -2.95, 19.33], [0.0, 2.95, 20.37], [-12.76, -4.41, 21.39], [-0.01, 2.99, 23.48], [-12.71, -4.35, 24.46], [-10.23, -2.78, 25.51], [-12.77, 1.48, 6.95], [-2.55, 7.37, 7.82], [-2.55, 4.43, 8.92], [-2.56, 7.37, 10.98], [-2.55, 4.42, 12.03], [0.0, 5.9, 13.07], [-2.55, 4.42, 15.16], [0.0, 5.9, 16.2], [-2.55, 7.37, 17.24], [0.0, 5.9, 19.33], [-2.55, 7.37, 20.37], [-2.55, 4.42, 21.49], [-2.54, 7.38, 23.56], [-2.51, 4.41, 24.73], [0.01, 6.06, 25.51], [-12.61, 4.0, 46.7], [-10.44, -0.41, 46.69], [-7.27, 6.22, 45.09], [-11.53, -2.63, 45.1], [-12.6, -0.42, 43.24], [-10.45, 4.0, 43.24], [-9.4, -1.48, 43.15], [-0.88, 0.63, 43.15], [-11.53, -2.64, 41.29], [-11.53, 1.79, 41.28], [-12.6, 4.0, 39.38], [-10.46, -0.42, 39.38], [-0.88, 2.95, 39.38], [-9.41, 5.06, 39.38], [-11.53, 1.79, 37.48], [-11.53, -2.63, 37.47], [-12.6, -0.43, 35.57], [-10.46, 4.0, 35.57], [-9.39, -1.48, 35.57], [-0.89, 0.63, 35.57], [-11.53, -2.64, 33.67], [-11.53, 1.79, 33.67], [-12.6, 3.98, 31.82], [-10.45, -0.45, 31.83], [-0.9, 2.94, 31.71], [-9.41, 5.06, 31.69], [-11.43, 1.7, 29.86], [-11.62, -2.72, 29.86], [-9.54, -1.5, 28.23], [-1.05, 0.58, 28.26], [-8.35, -0.42, 46.7], [-6.19, 4.01, 46.69], [-3.02, 1.79, 45.09], [-7.27, 1.79, 45.1], [-8.35, 4.0, 43.24], [-6.2, -0.42, 43.24], [-5.14, 2.95, 43.15], [-9.4, 0.63, 43.15], [-7.27, 1.79, 41.29], [-7.27, 6.21, 41.28], [-8.34, -0.43, 39.38], [-6.2, 4.0, 39.38], [-9.39, 2.95, 39.38], [-5.15, 0.63, 39.38], [-7.27, 6.21, 37.48], [-7.27, 1.79, 37.47], [-8.34, 4.0, 35.57], [-6.2, -0.42, 35.57], [-5.13, 2.95, 35.57], [-9.41, 0.63, 35.57], [-7.27, 1.79, 33.67], [-7.27, 6.21, 33.67], [-8.34, -0.42, 31.83], [-6.2, 4.02, 31.83], [-9.38, 2.94, 31.71], [-5.14, 0.65, 31.75], [-7.33, 6.27, 29.8], [-7.19, 1.84, 29.88], [-5.14, 2.89, 28.09], [-9.23, 0.58, 28.26], [-4.09, 4.0, 46.7], [-1.93, -0.41, 46.69], [-11.53, 1.79, 45.09], [-3.02, 6.21, 45.1], [-4.09, -0.42, 43.24], [-1.94, 4.0, 43.24], [-0.89, 7.37, 43.15], [-5.14, 5.06, 43.15], [-3.01, 6.21, 41.29], [-3.01, 1.79, 41.28], [-4.08, 4.0, 39.38], [-1.94, -0.42, 39.38], [-5.13, -1.48, 39.38], [-0.89, 5.06, 39.38], [-3.01, 1.79, 37.48], [-3.01, 6.21, 37.47], [-4.08, -0.43, 35.57], [-1.94, 4.0, 35.57], [-0.88, 7.37, 35.57], [-5.15, 5.06, 35.57], [-3.01, 6.21, 33.67], [-3.01, 1.79, 33.67], [-4.09, 4.03, 31.83], [-1.94, -0.43, 31.83], [-5.14, -1.47, 31.67], [-0.87, 5.06, 31.69], [-3.09, 1.84, 29.88], [-2.95, 6.27, 29.8], [-0.74, 7.34, 28.22], [-5.14, 4.99, 28.38]], "largest_force_eV_per_A": 0.04}, "notes_on_the_results": {"warnings": ["SrS₂'s bare levels, and so the dipole, are those of its partly filled plane, and may be far from a real surface's. So may the line-up, where the crystals hardly bond."]}, "run_times": ["structure search with the learned potential PET-MAD and D3 (165 atoms): 169 s on 16 vCPUs (AMD EPYC).", "r²SCAN+rVV10 potentials and edges of a bulk crystal in our DFT code, 2 runs (3 to 6 atoms): 5 s each on 16 vCPUs (AMD EPYC).", "HSE06 band edges of a bulk crystal in our DFT code, 2 runs (3 to 6 atoms): 6 to 10 s each on 16 vCPUs (AMD EPYC).", "r²SCAN+rVV10 relaxation of a slab in our DFT code, 3 runs (75 to 165 atoms): 92 to 783 s each on 16 vCPUs (Intel Xeon).", "r²SCAN+rVV10 single point of a slab in our DFT code, 3 runs (75 to 165 atoms): 59 to 552 s each on 16 vCPUs (Intel Xeon)."]}